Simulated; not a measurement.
{"material": "P6₃/mmc Hf(0001) on P4mm PbTiO₃(100)", "family": "metals on semiconductors and insulators", "design": {"substrate": "PbTiO3", "film": "Hf", "fit": 1}, "method": "One abrupt interface between two stoichiometric slabs in vacuum, at 0 K, with the film strained to the substrate. Indices are on the axes of each space group's standard setting. Each crystal was relaxed beforehand in r²SCAN+rVV10 in VASP. The learned potential PET-MAD ranked its faces and endings, and with D3 chose the arrangement, and but for magnetic metals and some other magnets set the film's thinning and inner displacements and each slab's far face, which DFT holds as they are. r²SCAN+rVV10 in our DFT code (PAW, 480 eV, dipole correction) relaxed up to 6 Å on each side of the interface, and the same atoms of each slab alone, for up to three pairs of endings. The values are those of the pair with the highest work of separation less the cost of its two cuts, which is the potential's less what the bare slabs gain in DFT. Band edges are those of the unstrained bulk crystals in HSE06, plus any spin–orbit shift from r²SCAN in VASP, lined up by the atoms' potentials in each slab's middle, and followed to the interface along any field there.", "check_against_measurements": {"summary": "The barriers were compared with published measurements on 249 pairs, whatever face was measured and with a pair's two barriers related by its measured gap, and were 0.45 eV off for electrons and 0.53 for holes (root mean square), with the largest misses on wide gaps. Their differences between two substrates under one metal beat predicting none, though for electrons only narrowly without the gaps of over 5 eV, but those between two metals on one substrate didn't: they were 0.44 eV off against 0.38, though 70% of those measured at 0.2 eV or more had the right sign. The works were compared with those of 62 pairs, mostly from liquid drops on ceramics or glass and then raised by 28% (the median by which the solid metals' calculated surface energies exceed their liquids' measured surface tensions), and were 0.76 J/m² too high on average, most of all on nitrides, SiC and diamond, and their differences were worse than predicting none (1.04 against 0.54 J/m²). The dipole is unchecked. Where two metals' barriers were calculated to differ by 0.65 eV or more, the measured difference was typically a third of that, so a ranking of metals is the calculation's, and may not hold in real contacts. The 25 electron barriers that were calculated at 0.6 eV or less, with 1.5 eV or more for holes, were 0.5 eV too low on average. About a fifth of the library was added after this comparison: most of its magnets, ordered alloys and semimetals, every crystal of over 24 atoms, and those with Pr, Nd or a noble gas. Eleven electron barriers with those metals, seven of them Cr's, were then 0.77 eV off, or 0.43 without Cr on BN, which was 2.2 eV too low. Three more were stopped unfinished.", "properties": {"electron barrier": {"bar": "missed, with an error in a change of substrate of 0.63 eV, against a bar of 0.40 and 1.31 for predicting no change", "least_change_taken_as_resolved": "0.65 eV"}, "hole barrier": {"bar": "missed, with an error in a change of substrate of 0.80 eV, against a bar of 0.40 and 1.71 for predicting no change", "least_change_taken_as_resolved": "0.8 eV"}}, "failed": {"a barrier's change between two metals on one substrate": "an error of 0.44 eV, against a bar of 0.40 and 0.38 for predicting no change", "work of separation": "an error in a change of 1.04 J/m², against a bar of 0.45 and 0.54 for predicting no change"}}, "known_limit": "Against measurements of liquid metals on crystals with a gap, this method's works of separation did worse than predicting no change. They are those of ideal, clean faces, and can be many times the measured ones, above all on diamond, SiC and nitrides.", "warnings": ["Nothing tests how far the two crystals would react in time, or whether this interface could be grown. Other faces, endings or oxygen contents can give very different values."], "caution": "Some of these results are doubtful; see the notes after them.", "substrate": {"formula": "PbTiO3", "space_group": "P4mm", "lattice_lengths_A": [3.895, 3.895, 4.133], "face": "(100)", "cells_in_the_ending": 1, "outer_planes_before_relaxing": "TiO₂, PbO at 1.9 Å", "on_the_relaxed_bare_face": "each element's outermost atom lies at a depth of 0.0 Å for O, 0.2 Å for Ti and 1.8 Å for Pb", "hse06_gap_eV": 2.86, "r2scan_rvv10_gap_without_spin_orbit_coupling_eV": 2.0, "spin_orbit_coupling_included": true, "bare_ionisation_energy_eV": 6.13, "bare_electron_affinity_eV": 3.27}, "film": {"formula": "Hf", "space_group": "P6_3/mmc", "lattice_lengths_A": [3.183, 3.183, 5.022], "face": "(0001)", "cells_in_the_ending": 1, "outer_planes_before_relaxing": "Hf, Hf at 2.5 Å", "note": "The lattice lengths are the unstrained crystal's, and the bare levels the strained film's.", "bare_work_function_eV": 4.56}, "fit": "9 cells of Hf(0001) on 5 of PbTiO₃(100), with [1-100] along [011], in 80.5 Å² and 170 atoms; the film is strained by +4.6% and −2.5% in the plane and −0.7% along its normal", "values": {"electron_barrier_eV": 0.17, "hole_barrier_eV": 2.69, "work_of_separation_J_per_m2": 3.15, "shortest_distance_across_A": 2.06, "interface_dipole_eV": 1.12}, "standard_errors": {"electron_barrier_eV": 0.2, "hole_barrier_eV": 0.2, "interface_dipole_eV": 0.2}, "definitions": {"electron_barrier_eV": "The substrate's conduction edge less the Fermi level.", "hole_barrier_eV": "The Fermi level less the substrate's valence edge.", "work_of_separation_J_per_m2": "The energy to part the interface into two relaxed slabs, with the film still strained.", "shortest_distance_across_A": "The shortest distance between an atom of the substrate and one of the film.", "interface_dipole_eV": "How far joining raises the film's levels against the substrate's, from where a common vacuum level puts them.", "standard_errors": "Rough allowances for tied endings, a field in a slab, charge in r²SCAN's bands or a semimetal's gap on the k-mesh. They aren't statistical, and leave out the method's own error."}, "search": ["the learned potential PET-MAD, with D3's dispersion, relaxed 32 placings of 2 pairs of endings, and has a work of separation of 3.19 J/m² for this one", "PbTiO₃ ends, before relaxing and in one cell of its face, in TiO₂, PbO at 1.9 Å", "Hf ends, before relaxing and in one cell of its face, in Hf, Hf at 2.5 Å"], "other_endings": ["in the same DFT with PbTiO₃ ending in PbO, TiO₂ at 1.9 Å, which ranks 1.24 J/m² behind: electron barrier 0.39 eV, hole barrier 2.46 eV, dipole +1.89 eV and work of separation 1.91 J/m², with a bare ionisation energy of 5.13 eV for PbTiO₃ and Hf–O nearest across (its joined cell's furthest atom, of Hf, moved 0.76 Å; less sure, for charge in r²SCAN's own bands)"], "bonding": "shortest distance across 2.06 Å (Hf–O, the film's atom first); contacts within 1.17 times their covalent radii and 0.7 Å of both atoms' shortest: Hf–O 19.9 per nm² at 2.06–2.62 Å, Hf–Ti 3.7 per nm² at 2.82–2.92 Å", "structure": {"cell_A": [[3.895, 4.133, 0.0], [-11.686, 8.266, 0.0], [0.0, 0.0, 43.2]], "symbols": "Pb O Ti O O Pb O Ti O O Pb O Ti O O Pb O Ti O O Pb O Ti O O Pb O Ti O O Pb O Ti O O Pb O Ti O O Pb O Ti O O Pb O Ti O O Pb O Ti O O Pb O Ti O O Pb O Ti O O Pb O Ti O O Pb O Ti O O Pb O Ti O O Pb O Ti O O Pb O Ti O O Pb O Ti O O Pb O Ti O O Pb O Ti O O Pb O Ti O O Pb O Ti O O Pb O Ti O O Pb O Ti O O Hf Hf Hf Hf Hf Hf Hf Hf Hf Hf Hf Hf Hf Hf Hf Hf Hf Hf Hf Hf Hf Hf Hf Hf Hf Hf Hf Hf Hf Hf Hf Hf Hf Hf Hf Hf Hf Hf Hf Hf Hf Hf Hf Hf Hf", "substrate_atoms": 125, "positions_from_the_learned_potential_A": [[-7.78, 8.09, 6.73], [-5.85, 10.85, 6.72], [-5.84, 10.48, 8.56], [-5.85, 8.7, 8.58], [-7.79, 10.84, 8.6], [-7.78, 8.25, 10.59], [-5.85, 10.82, 10.57], [-5.84, 10.5, 12.5], [-5.84, 8.71, 12.5], [-7.79, 10.81, 12.5], [-7.79, 8.28, 14.45], [-5.84, 10.81, 14.45], [-5.84, 10.5, 16.4], [-5.84, 8.71, 16.4], [-7.79, 10.81, 16.4], [-7.79, 8.28, 18.34], [-5.84, 10.81, 18.34], [-5.84, 10.48, 20.27], [-5.85, 8.68, 20.29], [-7.8, 10.82, 20.3], [-7.78, 8.29, 22.06], [-5.87, 10.77, 22.2], [-5.8, 10.54, 24.26], [-6.23, 8.66, 24.35], [-7.88, 10.94, 24.26], [-3.89, 3.96, 6.73], [-1.95, 6.71, 6.72], [-1.94, 6.35, 8.56], [-1.95, 4.57, 8.58], [-3.9, 6.71, 8.6], [-3.89, 4.12, 10.59], [-1.95, 6.69, 10.57], [-1.95, 6.36, 12.5], [-1.95, 4.58, 12.5], [-3.9, 6.68, 12.5], [-3.9, 4.15, 14.45], [-1.95, 6.68, 14.45], [-1.95, 6.36, 16.4], [-1.95, 4.58, 16.4], [-3.9, 6.68, 16.4], [-3.9, 4.15, 18.34], [-1.95, 6.68, 18.34], [-1.95, 6.39, 20.27], [-1.94, 4.59, 20.39], [-3.87, 6.66, 20.35], [-3.92, 4.18, 22.09], [-1.85, 6.75, 22.36], [-2.2, 6.15, 24.16], [-2.32, 4.28, 24.36], [-3.94, 6.84, 24.26], [-3.89, 8.09, 6.73], [-5.85, 6.71, 6.72], [-5.84, 6.35, 8.56], [-5.85, 4.57, 8.58], [-7.79, 6.71, 8.6], [-3.89, 8.25, 10.59], [-5.85, 6.69, 10.57], [-5.84, 6.36, 12.5], [-5.84, 4.58, 12.5], [-7.79, 6.68, 12.5], [-3.9, 8.28, 14.45], [-5.84, 6.68, 14.45], [-5.84, 6.36, 16.4], [-5.84, 4.58, 16.4], [-7.79, 6.68, 16.4], [-3.9, 8.28, 18.34], [-5.84, 6.68, 18.34], [-5.83, 6.39, 20.29], [-5.82, 4.57, 20.35], [-7.79, 6.64, 20.29], [-3.89, 8.39, 22.18], [-5.88, 6.74, 22.21], [-5.92, 6.78, 24.23], [-5.57, 5.22, 25.42], [-7.77, 6.12, 24.26], [-7.78, 12.23, 6.73], [1.95, 2.58, 6.72], [1.95, 2.21, 8.56], [-9.74, 8.7, 8.58], [-0.0, 2.58, 8.6], [-7.78, 12.38, 10.59], [1.94, 2.56, 10.57], [1.95, 2.23, 12.5], [-9.74, 8.71, 12.5], [-0.0, 2.54, 12.5], [-0.0, 0.02, 14.45], [1.95, 2.54, 14.45], [1.95, 2.23, 16.4], [-9.74, 8.71, 16.4], [-0.0, 2.54, 16.4], [-0.0, 0.02, 18.34], [1.95, 2.54, 18.34], [1.95, 2.23, 20.26], [-9.74, 8.71, 20.31], [-0.01, 2.57, 20.36], [-7.75, 12.32, 22.2], [1.98, 2.64, 22.21], [-9.61, 10.17, 24.09], [-9.44, 8.36, 24.37], [0.28, 2.63, 24.27], [0.01, 3.96, 6.73], [-1.95, 2.58, 6.72], [-1.94, 2.21, 8.56], [1.94, 4.57, 8.58], [-0.0, 6.71, 8.6], [0.01, 4.12, 10.59], [-1.95, 2.56, 10.57], [-1.95, 2.23, 12.5], [1.95, 4.58, 12.5], [-0.0, 6.68, 12.5], [-0.0, 4.15, 14.45], [-1.95, 2.54, 14.45], [-1.95, 2.23, 16.4], [1.95, 4.58, 16.4], [-0.0, 6.68, 16.4], [-0.0, 4.15, 18.34], [-1.95, 2.54, 18.34], [-1.93, 2.28, 20.29], [1.89, 4.61, 20.32], [-0.01, 6.72, 20.32], [0.23, 4.27, 22.08], [-2.1, 2.4, 22.32], [-1.58, 2.49, 24.19], [2.52, 4.97, 25.2], [-0.58, 5.99, 25.35], [-6.27, 9.04, 36.48], [-4.45, 8.57, 34.09], [-6.26, 9.04, 31.54], [-4.44, 8.53, 29.01], [-6.36, 8.76, 26.54], [-8.43, 11.34, 36.48], [-6.62, 10.87, 34.09], [-8.43, 11.34, 31.54], [-6.63, 10.8, 28.96], [-8.39, 11.49, 26.29], [-9.3, 8.13, 36.48], [-7.48, 7.65, 34.09], [-9.29, 8.12, 31.54], [-7.51, 7.6, 29.04], [-9.37, 8.33, 26.59], [1.09, 5.37, 36.48], [-0.99, 0.76, 34.09], [1.1, 5.37, 31.54], [-0.92, 0.76, 29.03], [1.04, 5.47, 26.63], [0.22, 2.16, 36.48], [-9.65, 9.95, 34.09], [0.23, 2.15, 31.54], [-9.61, 10.05, 29.04], [0.2, 2.2, 26.46], [-4.97, 3.53, 36.48], [-3.15, 3.06, 34.09], [-4.96, 3.53, 31.54], [-3.19, 3.13, 29.02], [-1.22, 7.66, 26.52], [-1.94, 4.45, 36.48], [-0.12, 3.98, 34.09], [-1.93, 4.45, 31.54], [-0.13, 3.97, 29.01], [-1.92, 4.46, 26.53], [-7.14, 5.83, 36.48], [-5.32, 5.36, 34.09], [-7.13, 5.83, 31.54], [-5.36, 5.37, 29.11], [-7.44, 5.82, 26.41], [-4.11, 6.75, 36.48], [-2.29, 6.27, 34.09], [-4.1, 6.75, 31.54], [-2.28, 6.27, 29.04], [-4.17, 6.62, 26.49]], "relaxed_positions_A": [[-7.78, 8.09, 6.73], [-5.85, 10.85, 6.72], [-5.84, 10.48, 8.56], [-5.85, 8.7, 8.58], [-7.79, 10.84, 8.6], [-7.78, 8.25, 10.59], [-5.85, 10.82, 10.57], [-5.84, 10.5, 12.5], [-5.84, 8.71, 12.5], [-7.79, 10.81, 12.5], [-7.79, 8.28, 14.45], [-5.84, 10.81, 14.45], [-5.84, 10.5, 16.4], [-5.84, 8.71, 16.4], [-7.79, 10.81, 16.4], [-7.79, 8.28, 18.34], [-5.84, 10.81, 18.34], [-5.84, 10.5, 20.28], [-5.86, 8.69, 20.3], [-7.8, 10.82, 20.31], [-7.78, 8.28, 22.1], [-5.86, 10.78, 22.23], [-5.83, 10.53, 24.25], [-6.25, 8.67, 24.38], [-7.9, 10.89, 24.32], [-3.89, 3.96, 6.73], [-1.95, 6.71, 6.72], [-1.94, 6.35, 8.56], [-1.95, 4.57, 8.58], [-3.9, 6.71, 8.6], [-3.89, 4.12, 10.59], [-1.95, 6.69, 10.57], [-1.95, 6.36, 12.5], [-1.95, 4.58, 12.5], [-3.9, 6.68, 12.5], [-3.9, 4.15, 14.45], [-1.95, 6.68, 14.45], [-1.95, 6.36, 16.4], [-1.95, 4.58, 16.4], [-3.9, 6.68, 16.4], [-3.9, 4.15, 18.34], [-1.95, 6.68, 18.34], [-1.95, 6.4, 20.28], [-1.94, 4.6, 20.39], [-3.87, 6.68, 20.37], [-3.9, 4.17, 22.11], [-1.86, 6.72, 22.39], [-2.21, 6.11, 24.18], [-2.4, 4.22, 24.44], [-3.96, 6.81, 24.27], [-3.89, 8.09, 6.73], [-5.85, 6.71, 6.72], [-5.84, 6.35, 8.56], [-5.85, 4.57, 8.58], [-7.79, 6.71, 8.6], [-3.89, 8.25, 10.59], [-5.85, 6.69, 10.57], [-5.84, 6.36, 12.5], [-5.84, 4.58, 12.5], [-7.79, 6.68, 12.5], [-3.9, 8.28, 14.45], [-5.84, 6.68, 14.45], [-5.84, 6.36, 16.4], [-5.84, 4.58, 16.4], [-7.79, 6.68, 16.4], [-3.9, 8.28, 18.34], [-5.84, 6.68, 18.34], [-5.83, 6.4, 20.3], [-5.83, 4.58, 20.38], [-7.79, 6.66, 20.3], [-3.9, 8.36, 22.2], [-5.89, 6.78, 22.24], [-5.92, 6.75, 24.26], [-5.54, 5.28, 25.59], [-7.75, 6.09, 24.29], [-7.78, 12.23, 6.73], [1.95, 2.58, 6.72], [1.95, 2.21, 8.56], [-9.74, 8.7, 8.58], [-0.0, 2.58, 8.6], [-7.78, 12.38, 10.59], [1.94, 2.56, 10.57], [1.95, 2.23, 12.5], [-9.74, 8.71, 12.5], [0.0, 2.54, 12.5], [0.0, 0.02, 14.45], [1.95, 2.54, 14.45], [1.95, 2.23, 16.4], [-9.74, 8.71, 16.4], [0.0, 2.54, 16.4], [0.0, 0.02, 18.34], [1.95, 2.54, 18.34], [1.95, 2.22, 20.26], [-9.75, 8.7, 20.32], [-0.01, 2.58, 20.36], [-7.79, 12.3, 22.2], [1.97, 2.59, 22.23], [-9.65, 10.15, 24.11], [-9.44, 8.34, 24.46], [0.27, 2.58, 24.32], [0.01, 3.96, 6.73], [-1.95, 2.58, 6.72], [-1.94, 2.21, 8.56], [1.94, 4.57, 8.58], [-0.0, 6.71, 8.6], [0.01, 4.12, 10.59], [-1.95, 2.56, 10.57], [-1.95, 2.23, 12.5], [1.95, 4.58, 12.5], [0.0, 6.68, 12.5], [0.0, 4.15, 14.45], [-1.95, 2.54, 14.45], [-1.95, 2.23, 16.4], [1.95, 4.58, 16.4], [0.0, 6.68, 16.4], [0.0, 4.15, 18.34], [-1.95, 2.54, 18.34], [-1.94, 2.26, 20.31], [1.91, 4.59, 20.35], [-0.0, 6.72, 20.33], [0.16, 4.2, 22.09], [-2.02, 2.49, 22.3], [-1.6, 2.47, 24.23], [2.4, 4.91, 25.12], [-0.57, 5.93, 25.33], [-6.35, 9.04, 36.45], [-4.53, 8.56, 34.06], [-6.34, 9.04, 31.51], [-4.5, 8.53, 29.02], [-6.41, 8.8, 26.53], [-8.51, 11.34, 36.45], [-6.7, 10.86, 34.06], [-8.51, 11.33, 31.51], [-6.7, 10.76, 28.99], [-8.42, 11.52, 26.33], [-9.38, 8.12, 36.45], [-7.56, 7.65, 34.06], [-9.37, 8.12, 31.51], [-7.53, 7.59, 29.07], [-9.43, 8.19, 26.63], [1.01, 5.37, 36.45], [-1.07, 0.76, 34.06], [1.02, 5.36, 31.51], [-0.96, 0.74, 29.02], [1.02, 5.43, 26.63], [0.14, 2.15, 36.45], [-9.73, 9.94, 34.06], [0.15, 2.15, 31.51], [-9.65, 10.05, 29.02], [0.18, 2.21, 26.53], [-5.05, 3.53, 36.45], [-3.23, 3.05, 34.06], [-5.04, 3.53, 31.51], [-3.25, 3.07, 29.03], [-1.21, 7.62, 26.49], [-2.02, 4.45, 36.45], [-0.2, 3.97, 34.06], [-2.01, 4.45, 31.51], [-0.17, 3.97, 29.06], [-1.97, 4.39, 26.57], [-7.21, 5.82, 36.45], [-5.4, 5.35, 34.06], [-7.21, 5.82, 31.51], [-5.41, 5.35, 29.12], [-7.48, 5.81, 26.41], [-4.18, 6.74, 36.45], [-2.37, 6.27, 34.06], [-4.18, 6.74, 31.51], [-2.34, 6.27, 29.05], [-4.13, 6.69, 26.49]], "largest_force_eV_per_A": 0.054}, "notes_on_the_results": {"warnings": ["The Fermi level has reached r²SCAN's own conduction band, whose carriers hold it back, so the barriers are less sure. The edges are read just behind the relaxed atoms.", "The joined cell has rearranged, moving an atom of O in PbTiO₃ by 1.6 Å, and another search could end elsewhere.", "The crystals have begun to react or mix, and the values include that. These atoms have lost at least half of their shortest bonds to their own crystal, and are bonded to the other: 1 O of PbTiO₃ (from Ti to Hf)."]}, "run_times": ["structure search with the learned potential PET-MAD and D3 (170 atoms): 575 s on 16 vCPUs (AMD EPYC).", "r²SCAN+rVV10 potentials and edges of a bulk crystal in our DFT code (5 atoms): 4 s on 16 vCPUs (AMD EPYC).", "HSE06 band edges of a bulk crystal in our DFT code (5 atoms): 10 s on 16 vCPUs (AMD EPYC).", "r²SCAN+rVV10 relaxation of a slab in our DFT code, 5 runs (45 to 170 atoms): 94 to 1,169 s each on 16 vCPUs (AMD EPYC, Intel Xeon).", "r²SCAN+rVV10 single point of a slab in our DFT code, 5 runs (45 to 170 atoms): 43 to 583 s each on 16 vCPUs (AMD EPYC, Intel Xeon)."]}